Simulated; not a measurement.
{"material": "P6/mmm LaGa₂(10-12) on I-42m Cu₂ZnSiTe₄(001)", "family": "metals on semiconductors and insulators", "design": {"substrate": "Cu2ZnSiTe4", "film": "LaGa2", "fit": 1}, "method": "One abrupt interface between two stoichiometric slabs in vacuum, at 0 K, with the film strained to the substrate. Indices are on the axes of each space group's standard setting. Each crystal was relaxed beforehand in r²SCAN+rVV10 in VASP. The learned potential PET-MAD ranked its faces and endings, and with D3 chose the arrangement, and but for magnetic metals and some other magnets set the film's thinning and inner displacements and each slab's far face, which DFT holds as they are. r²SCAN+rVV10 in our DFT code (PAW, 480 eV, dipole correction) relaxed up to 6 Å on each side of the interface, and the same atoms of each slab alone, for up to three pairs of endings. The values are those of the pair with the highest work of separation less the cost of its two cuts, which is the potential's less what the bare slabs gain in DFT. Band edges are those of the unstrained bulk crystals in HSE06, plus any spin–orbit shift from r²SCAN in VASP, lined up by the atoms' potentials in each slab's middle, and followed to the interface along any field there.", "check_against_measurements": {"summary": "The barriers were compared with published measurements on 249 pairs, whatever face was measured and with a pair's two barriers related by its measured gap, and were 0.45 eV off for electrons and 0.53 for holes (root mean square), with the largest misses on wide gaps. Their differences between two substrates under one metal beat predicting none, though for electrons only narrowly without the gaps of over 5 eV, but those between two metals on one substrate didn't: they were 0.44 eV off against 0.38, though 70% of those measured at 0.2 eV or more had the right sign. The works were compared with those of 62 pairs, mostly from liquid drops on ceramics or glass and then raised by 28% (the median by which the solid metals' calculated surface energies exceed their liquids' measured surface tensions), and were 0.76 J/m² too high on average, most of all on nitrides, SiC and diamond, and their differences were worse than predicting none (1.04 against 0.54 J/m²). The dipole is unchecked. Where two metals' barriers were calculated to differ by 0.65 eV or more, the measured difference was typically a third of that, so a ranking of metals is the calculation's, and may not hold in real contacts. The 25 electron barriers that were calculated at 0.6 eV or less, with 1.5 eV or more for holes, were 0.5 eV too low on average. About a fifth of the library was added after this comparison: most of its magnets, ordered alloys and semimetals, every crystal of over 24 atoms, and those with Pr, Nd or a noble gas. Eleven electron barriers with those metals, seven of them Cr's, were then 0.77 eV off, or 0.43 without Cr on BN, which was 2.2 eV too low. Three more were stopped unfinished.", "properties": {"electron barrier": {"bar": "missed, with an error in a change of substrate of 0.63 eV, against a bar of 0.40 and 1.31 for predicting no change", "least_change_taken_as_resolved": "0.65 eV"}, "hole barrier": {"bar": "missed, with an error in a change of substrate of 0.80 eV, against a bar of 0.40 and 1.71 for predicting no change", "least_change_taken_as_resolved": "0.8 eV"}}, "failed": {"a barrier's change between two metals on one substrate": "an error of 0.44 eV, against a bar of 0.40 and 0.38 for predicting no change", "work of separation": "an error in a change of 1.04 J/m², against a bar of 0.45 and 0.54 for predicting no change"}}, "warnings": ["Nothing tests how far the two crystals would react in time, or whether this interface could be grown. Other faces, endings or oxygen contents can give very different values."], "caution": "Some of these results are doubtful; see the notes after them.", "substrate": {"formula": "Cu2ZnSiTe4", "space_group": "I-42m", "lattice_lengths_A": [5.952, 5.952, 11.845], "face": "(001)", "cells_in_the_ending": 1, "outer_planes_before_relaxing": "Cu, Te₂ at 1.4 Å, ZnSi at 3.0 Å (the cut goes through a plane of Cu₂, and leaves it partly filled, with Cu)", "on_the_relaxed_bare_face": "each element's outermost atom lies at a depth of 0.0 Å for Cu, 0.2 Å for Te, 1.7 Å for Zn and 1.8 Å for Si", "hse06_gap_eV": 0.88, "r2scan_rvv10_gap_without_spin_orbit_coupling_eV": 0.5, "spin_orbit_coupling_included": true, "bare_ionisation_energy_eV": 4.72, "bare_electron_affinity_eV": 3.84}, "film": {"formula": "LaGa2", "space_group": "P6/mmm", "lattice_lengths_A": [4.283, 4.283, 4.457], "face": "(10-12)", "cells_in_the_ending": 1, "outer_planes_before_relaxing": "La, Ga at 0.6 Å, Ga at 1.3 Å, La at 1.9 Å", "on_the_relaxed_bare_face": "each element's outermost atom lies at a depth of 0.0 Å for La and 0.6 Å for Ga", "note": "The lattice lengths are the unstrained crystal's, and the bare levels the strained film's.", "bare_work_function_eV": 2.68}, "fit": "2 cells of LaGa₂(10-12) on 2 of Cu₂ZnSiTe₄(001), with [10-1-1] along [110], in 70.9 Å² and 106 atoms; the film is strained by −1.7% and −2.7% in the plane and +2.0% along its normal", "values": {"electron_barrier_eV": 0.41, "hole_barrier_eV": 0.47, "work_of_separation_J_per_m2": 1.72, "shortest_distance_across_A": 2.37, "interface_dipole_eV": -1.57}, "standard_errors": {}, "definitions": {"electron_barrier_eV": "The substrate's conduction edge less the Fermi level.", "hole_barrier_eV": "The Fermi level less the substrate's valence edge.", "work_of_separation_J_per_m2": "The energy to part the interface into two relaxed slabs, with the film still strained.", "shortest_distance_across_A": "The shortest distance between an atom of the substrate and one of the film.", "interface_dipole_eV": "How far joining raises the film's levels against the substrate's, from where a common vacuum level puts them."}, "search": ["the learned potential PET-MAD, with D3's dispersion, relaxed 32 placings of 2 pairs of endings, and has a work of separation of 1.73 J/m² for this one", "Cu₂ZnSiTe₄ ends, before relaxing and in one cell of its face, in Cu, Te₂ at 1.4 Å, ZnSi at 3.0 Å (the cut goes through a plane of Cu₂, and leaves it partly filled, with Cu)", "LaGa₂ ends, before relaxing and in one cell of its face, in La, Ga at 0.6 Å, Ga at 1.3 Å, La at 1.9 Å"], "other_endings": ["in the same DFT with LaGa₂ ending in Ga, Ga at 0.6 Å, La at 1.3 Å, Ga at 1.9 Å, which ranks 0.74 J/m² behind: electron barrier 0.35 eV, hole barrier 0.53 eV, dipole +0.00 eV and work of separation 0.98 J/m², with a bare work function of 4.19 eV for LaGa₂ and Ga–Cu nearest across (its joined cell's furthest atom, of Ga, moved 0.68 Å; less sure, for a rearranged bare slab)"], "bonding": "shortest distance across 2.37 Å (Ga–Cu, the film's atom first); contacts within 1.17 times their covalent radii and 0.7 Å of both atoms' shortest: Ga–Cu 5.6 per nm² at 2.37–2.63 Å, La–Te 14.1 per nm² at 3.16–3.84 Å, La–Cu 1.4 per nm² at 3.24 Å", "structure": {"cell_A": [[5.952, 5.952, 0.0], [-5.952, 5.952, 0.0], [0.0, 0.0, 50.4]], "symbols": "Cu Te Te Zn Si Te Te Cu Cu Te Te Zn Si Te Te Cu Cu Te Te Zn Si Te Te Cu Cu Te Te Zn Si Te Te Cu Cu Te Te Zn Si Te Te Cu Cu Te Te Zn Si Te Te Cu Cu Te Te Zn Si Te Te Cu Cu Te Te Zn Si Te Te Cu Ga Ga La Ga Ga La Ga Ga La Ga Ga La Ga Ga La Ga Ga La Ga Ga La Ga Ga La Ga Ga La Ga Ga La Ga Ga La Ga Ga La Ga Ga La Ga Ga La", "substrate_atoms": 64, "positions_from_the_learned_potential_A": [[2.96, 5.99, 7.57], [1.22, 4.36, 7.71], [-1.2, 7.56, 7.71], [-2.98, 8.92, 9.21], [5.95, 5.95, 9.28], [4.49, 4.51, 10.81], [-4.49, 7.39, 10.81], [-0.0, 8.93, 12.24], [2.98, 5.95, 12.24], [-1.54, 7.49, 13.66], [1.54, 4.42, 13.66], [5.95, 5.95, 15.2], [2.98, 2.98, 15.2], [1.54, 1.54, 16.73], [4.42, 4.42, 16.73], [2.98, 5.95, 18.16], [-0.0, 8.93, 18.16], [1.44, 4.51, 19.58], [-1.44, 7.39, 19.58], [2.98, 2.98, 21.12], [5.95, 5.95, 21.12], [4.51, 4.51, 22.66], [1.44, 1.44, 22.66], [-0.0, 8.93, 24.08], [2.98, 5.95, 24.08], [-1.58, 7.51, 25.47], [1.5, 4.42, 25.47], [-5.78, 6.07, 27.01], [3.03, 3.08, 27.03], [-4.25, 7.61, 28.74], [4.5, 4.55, 28.51], [-0.21, 2.87, 29.92], [-2.99, 5.99, 7.57], [1.22, 10.31, 7.71], [-1.2, 1.61, 7.71], [2.97, 8.92, 9.21], [-0.0, 5.95, 9.28], [-1.46, 4.51, 10.81], [1.46, 7.39, 10.81], [-0.0, 2.98, 12.24], [-2.98, 5.95, 12.24], [4.42, 7.49, 13.66], [1.54, 10.37, 13.66], [-0.0, 5.95, 15.2], [2.98, 8.93, 15.2], [1.54, 7.49, 16.73], [-1.54, 4.42, 16.73], [-2.98, 5.95, 18.16], [-0.0, 2.98, 18.16], [1.44, 10.46, 19.58], [4.51, 7.39, 19.58], [2.98, 8.93, 21.12], [-0.0, 5.95, 21.12], [-1.44, 4.51, 22.66], [1.44, 7.39, 22.66], [-0.0, 2.98, 24.08], [-2.98, 5.95, 24.08], [-1.5, 1.54, 25.55], [-4.35, 4.39, 25.57], [-0.12, 5.88, 26.9], [-2.77, 3.1, 27.23], [1.48, 7.44, 28.27], [-1.04, 5.19, 29.28], [-2.85, 3.01, 29.72], [0.56, 6.49, 42.83], [-0.12, 8.79, 42.26], [0.68, 3.64, 42.05], [4.44, 7.4, 41.21], [-2.24, 3.7, 40.56], [1.57, 7.51, 39.97], [-0.63, 5.31, 39.68], [-1.47, 7.45, 38.79], [-0.67, 2.29, 38.1], [3.0, 5.97, 37.52], [2.24, 8.19, 36.87], [-0.01, 5.94, 36.22], [-2.2, 3.74, 35.67], [-3.04, 5.88, 34.83], [3.69, 6.62, 34.37], [1.49, 4.44, 33.75], [0.66, 6.61, 32.97], [-1.53, 4.42, 32.38], [2.24, 8.2, 32.05], [-4.37, 4.5, 31.27], [-0.71, 8.15, 30.53], [-2.42, 9.47, 42.83], [2.86, 5.82, 42.26], [-2.3, 6.62, 42.05], [1.46, 10.38, 41.21], [-5.22, 6.68, 40.56], [-1.4, 10.49, 39.97], [-3.61, 8.28, 39.68], [1.5, 4.47, 38.79], [-3.65, 5.27, 38.1], [0.02, 8.94, 37.52], [-0.74, 11.16, 36.87], [-2.98, 8.91, 36.22], [-5.18, 6.72, 35.66], [-0.06, 2.89, 34.81], [0.68, 9.62, 34.39], [-1.51, 7.43, 33.71], [-2.33, 9.57, 32.85], [-4.5, 7.39, 32.3], [-0.73, 11.12, 31.86], [4.46, 7.43, 31.33], [2.1, 5.18, 30.5]], "relaxed_positions_A": [[2.96, 5.99, 7.57], [1.22, 4.36, 7.71], [-1.2, 7.56, 7.71], [-2.98, 8.92, 9.21], [5.95, 5.95, 9.28], [4.49, 4.51, 10.81], [-4.49, 7.39, 10.81], [0.0, 8.93, 12.24], [2.98, 5.95, 12.24], [-1.54, 7.49, 13.66], [1.54, 4.42, 13.66], [5.95, 5.95, 15.2], [2.98, 2.98, 15.2], [1.54, 1.54, 16.73], [4.42, 4.42, 16.73], [2.98, 5.95, 18.16], [0.0, 8.93, 18.16], [1.44, 4.51, 19.58], [-1.44, 7.39, 19.58], [2.98, 2.98, 21.12], [5.95, 5.95, 21.12], [4.51, 4.51, 22.66], [1.44, 1.44, 22.66], [0.0, 8.93, 24.08], [2.98, 5.95, 24.08], [-1.59, 7.51, 25.46], [1.51, 4.41, 25.46], [-5.71, 6.13, 26.97], [3.06, 3.12, 27.04], [-4.19, 7.67, 28.8], [4.54, 4.62, 28.51], [-0.26, 2.85, 29.84], [-2.99, 5.99, 7.57], [1.22, 10.31, 7.71], [-1.2, 1.61, 7.71], [2.97, 8.92, 9.21], [-0.0, 5.95, 9.28], [-1.46, 4.51, 10.81], [1.46, 7.39, 10.81], [0.0, 2.98, 12.24], [-2.98, 5.95, 12.24], [4.42, 7.49, 13.66], [1.54, 10.37, 13.66], [0.0, 5.95, 15.2], [2.98, 8.93, 15.2], [1.54, 7.49, 16.73], [-1.54, 4.42, 16.73], [-2.98, 5.95, 18.16], [0.0, 2.98, 18.16], [1.44, 10.46, 19.58], [4.51, 7.39, 19.58], [2.98, 8.93, 21.12], [0.0, 5.95, 21.12], [-1.44, 4.51, 22.66], [1.44, 7.39, 22.66], [0.0, 2.98, 24.08], [-2.98, 5.95, 24.08], [-1.51, 1.54, 25.54], [-4.33, 4.38, 25.57], [-0.11, 5.89, 26.9], [-2.73, 3.1, 27.26], [1.46, 7.47, 28.28], [-1.0, 5.24, 29.35], [-2.85, 3.07, 29.73], [0.61, 6.58, 42.93], [-0.07, 8.88, 42.36], [0.73, 3.73, 42.15], [4.49, 7.49, 41.31], [-2.19, 3.79, 40.66], [1.62, 7.6, 40.06], [-0.58, 5.4, 39.78], [-1.42, 7.53, 38.89], [-0.62, 2.38, 38.2], [3.05, 6.05, 37.62], [2.29, 8.27, 36.97], [0.05, 6.03, 36.32], [-2.22, 3.76, 35.64], [-2.96, 5.99, 35.03], [3.7, 6.69, 34.37], [1.43, 4.43, 33.67], [0.67, 6.65, 33.07], [-1.57, 4.39, 32.4], [2.18, 8.19, 31.97], [-4.41, 4.54, 31.26], [-0.79, 8.17, 30.51], [-2.37, 9.56, 42.93], [2.91, 5.91, 42.36], [-2.24, 6.71, 42.15], [1.51, 10.47, 41.31], [-5.17, 6.76, 40.66], [-1.35, 10.58, 40.06], [-3.56, 8.37, 39.78], [1.55, 4.56, 38.89], [-3.6, 5.36, 38.2], [0.07, 9.03, 37.62], [-0.68, 11.25, 36.97], [-2.93, 9.0, 36.32], [-5.21, 6.72, 35.58], [0.0, 3.01, 35.01], [0.69, 9.67, 34.4], [-1.56, 7.42, 33.65], [-2.31, 9.64, 33.01], [-4.55, 7.4, 32.37], [-0.76, 11.13, 31.9], [4.43, 7.42, 31.29], [2.07, 5.16, 30.47]], "largest_force_eV_per_A": 0.025}, "notes_on_the_results": {"known_limit": "Against measurements of liquid metals on crystals with a gap, this method's works of separation did worse than predicting no change. They are those of ideal, clean faces, and can be many times the measured ones, above all on diamond, SiC and nitrides. Our DFT code often warns that a k-mesh, which is shifted off Γ, lacks the crystal's symmetry. For 107 bulk crystals with that warning, the HSE06 gaps were within 0.1 eV of VASP's. Its effect on the slabs is untested. ", "warnings": ["Cu₂ZnSiTe₄'s bare levels, and so the dipole, are those of its partly filled plane, and may be far from a real surface's. So may the line-up, where the crystals hardly bond.", "The joined cell has rearranged, moving an atom of Cu in Cu₂ZnSiTe₄ by 3.1 Å, and another search could end elsewhere.", "Alone, the slab of Cu₂ZnSiTe₄ has rearranged, moving an atom of Cu by 1.2 Å. Its bare levels are that slab's, and the work is measured against it."]}, "run_times": ["structure search with the learned potential PET-MAD and D3 (106 atoms): 221 s on 16 vCPUs (AMD EPYC).", "r²SCAN+rVV10 potentials and edges of a bulk crystal in our DFT code (8 atoms): 8 s on 16 vCPUs (AMD EPYC).", "HSE06 band edges of a bulk crystal in our DFT code (8 atoms): 17 s on 16 vCPUs (AMD EPYC).", "r²SCAN+rVV10 relaxation of a slab in our DFT code, 5 runs (42 to 106 atoms): 47 to 337 s each on 16 vCPUs (AMD EPYC, Intel Xeon).", "r²SCAN+rVV10 single point of a slab in our DFT code, 5 runs (42 to 106 atoms): 52 to 432 s each on 16 vCPUs (AMD EPYC, Intel Xeon)."]}